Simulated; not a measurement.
{"formula": "Cm2S3", "space_group": "Pnma", "property": "orbital make-up of the electronic states", "method": {"name": "r²SCAN, with Löwdin's projections of the states", "program": "our DFT code", "known_error": "In our tests on 61 crystals, our DFT code and VASP agreed within 0.05 eV on a centre and 1 point on a share nine times in ten, but another choice of orbitals often changes a share by 10 to 60% of itself, and typically moves a centre by 0.1 eV, or by 0.3 for an early metal's d and 0.7 for a metal's p."}, "notes": ["Our DFT code projects the states on free atoms' orbitals, made orthogonal by Löwdin's method, and our own script averages over energy, so counts and shares are approximate.", "A shell's centre is the mean energy of the middle 80% of its filled states, over all its element's atoms, and its marks are the means around their 10% and 90% points. Its count includes its share of the bonds, so a formally empty shell has one too.", "Energies are from the valence-band top, and states are counted down to −12 eV, or −17 for Cm 6d and S 3p. A shell may have gaps between its marks, so its centre is a mean and needn't be a level. Weight in a distant band can pull a mark far out, and the centre too.", "In reality the 5f states of Cm are much changed by spin–orbit coupling and by correlation, which are left out, so their figures are only a rough guide.", "The shares of the highest filled and the lowest empty state are means over any states that are degenerate with them. Those within 0.3 eV can differ, since a flatter band nearby can outweigh that state.", "The rest of the states lies in shells that aren't named, such as most elements' outer s, or in no orbital, as between the atoms. Most metals' empty p shells aren't projected on, so their neighbours' counts and shares take in part of that weight.", "The d shell of Cm is wide enough to take in part of the neighbours' states, so its weight in the filled states can be too high.", "The remaining notes are on the crystal's structure and ground state.", "Nearly all the compounds of Cm from which the hull is built are copies of like elements' compounds, so a missing competing phase is likelier than usual.", "With spin–orbit coupling a gap in r²SCAN is usually too narrow, so it needn't be nearer the real one than the gap without.", "r²SCAN can choose the wrong magnetic order, or give one to a crystal that really has none."], "structure": {"cell": {"a": 10.853, "b": 3.968, "c": 10.662}, "sites": [["Cm", "4c", 0.0094, 0.25, 0.186], ["Cm", "4c", 0.1912, 0.25, 0.5055], ["S", "4c", 0.1196, 0.25, 0.9442], ["S", "4c", 0.2726, 0.25, 0.197], ["S", "4c", 0.4536, 0.25, 0.873]], "relaxed_in": "r²SCAN", "starting_structure": "a guess, made by putting other elements into another crystal's structure, with its cell estimated from like compounds, by learned potentials and a fit to DFT's volumes"}, "values": {"filled_shells": {"Cm 6d": {"electrons_per_atom": 1.9, "centre_eV": null, "lower_mark_eV": null, "upper_mark_eV": -1.1}, "Cm 5f": {"electrons_per_atom": 7.1, "centre_eV": -2.58, "lower_mark_eV": -3.1, "upper_mark_eV": -1.8}, "S 3p": {"electrons_per_atom": 4.6, "centre_eV": -2.28, "lower_mark_eV": -4.0, "upper_mark_eV": -0.7}}, "shares_within_0.3_eV_of_the_valence_band_top_percent": {"S 3p": 78, "Cm 5f": 12, "Cm 6d": 7, "the rest": 3}, "shares_within_0.3_eV_of_the_conduction_band_bottom_percent": {"Cm 6d": 78, "S 3p": 10, "Cm 5f": 7, "the rest": 5}, "shares_of_the_highest_filled_state_percent": {"S 3p": 82, "Cm 5f": 11, "Cm 6d": 5, "the rest": 2}, "shares_of_the_lowest_empty_state_percent": {"Cm 6d": 84, "S 3p": 6, "Cm 5f": 4, "the rest": 6}}, "ground_state": {"method": "r²SCAN", "program": "our DFT code", "energy_above_hull_meV_per_atom": 0, "magnetic_order": "antiferromagnetic"}, "notes_on_the_results": {"notes": ["Part of Cm 6d lies far down, among the s bands, which pull its lower mark down to −11.9 eV, and can pull its centre too, which comes out at −3.95 eV, so neither is given as a value.", "The remaining notes are on the crystal's structure and ground state.", "At its size, the gap in r²SCAN is typically 20 to 40% too narrow, by our tests, and can be under half the real one."]}, "run_times": {"this_property": ["Our DFT code, r²SCAN single point with density of states (20 atoms, 72 k-points, 420-point k-mesh for the density of states, spin-polarised): 2.4 min on 16 vCPUs (AMD EPYC)."]}}